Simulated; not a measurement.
{"series": "Ni clusters on graphene", "what_changes": "the number of atoms", "about": "These values are gathered from the members' own records, and the series may have further members that aren't given here. A pair of members is compared in the methods that have both. The methods disagree on it if two put it in opposite orders, each by more than any stated margin, and it's otherwise too close to tell if one is within that margin. Signs are counted likewise. A percentage is null where the mean size is within the margin. Agreement between methods doesn't show that they're right.", "quantities": [{"quantity": "heaped less flat, for the whole cluster (positive if flat is lower), in eV", "methods_and_checks": ["Slab DFT in our DFT code, on the lowest flat and heaped clusters that a search with learned potentials and DFT found. Each semilocal method relaxed those, and any hybrid's or VASP's values are single points. A positive binding is a gain. One that breaks or much stretches a bond of the slab counts as reacted, and is used only where no other was found, or where most clusters react. A cluster is heaped if an atom sits on top of others, or stands over 1.2 Å above one and clearly further from the slab, so an upright one counts. Any other is called flat, and can be tilted, puckered or even three-dimensional. Either may be a saddle. This method missed our own marks against measurements. In r²SCAN+rVV10, dimers' binding on metals had a median error of 47% (0.09 eV; always guessing the measured median gives 34%), too strong in 6 of 14, with the right sign in 10 of 11 changes over 0.1 eV. Lone atoms' binding, nearly all on metals, had a median error of 26% (0.53 eV; always guessing the measured median gives 15%), too strong in 21 of 26, with the right sign in 48 of 62 changes over 0.1 eV. Whether the flat cluster of six is the lower gave the observed wetting in 50 of 59 pairs, and wrongly said 'wets' in 9 and 'does not wet' in 0, while guessing that metals alone are wetted gets 50. No nitride, silica or passivated face was among these. The search can miss a form's lowest cluster, and the slab, its mesh or a sheet's cell can be too small. A search of twice the effort from another seed, on 25 random pairs whose surface mostly stays intact, ended over 0.1 eV lower for 8 of 129 structures and as much higher for 1 (by at most 1.2 eV, or 11% of that one's binding against free atoms). It found 6 forms that the first hadn't, and missed 3. With a denser mesh (and a metal one layer thicker) or a wider sheet, the binding per atom of 12 clusters of four against free atoms moved by at most 0.09 eV (2%). Heaped less flat moved by at most 0.11 eV (10% of its mean size), but for one case whose new search missed the lowest heap, by 2.0 eV."], "members": [{"member": "2 atoms", "note": "Its own record lists doubts.", "r²SCAN+rVV10": -0.31, "PBEsol": -0.02, "rev-vdW-DF2": -0.17}, {"member": "3 atoms", "note": "Its own record lists doubts.", "r²SCAN+rVV10": -0.52, "PBEsol": -0.24, "rev-vdW-DF2": -0.42}, {"member": "4 atoms", "note": "Its own record lists doubts.", "r²SCAN+rVV10": -0.84, "PBEsol": -0.79, "rev-vdW-DF2": -0.82}, {"member": "5 atoms", "note": "Its own record lists doubts.", "r²SCAN+rVV10": -0.95, "PBEsol": -0.93, "rev-vdW-DF2": -0.95}, {"member": "6 atoms", "note": "Its own record lists doubts.", "r²SCAN+rVV10": -1.93, "PBEsol": -1.11, "rev-vdW-DF2": -1.35}], "agreement": {"margin": 0.05, "all methods": {"on_each_member's_sign": {"agree": 4, "disagree": 0, "too_close_to_tell": 1}, "on_each_pair's_order": {"agree": 10, "disagree": 0}}, "PBEsol against r²SCAN+rVV10": {"on_each_member's_sign": {"agree": 4, "disagree": 0, "too_close_to_tell": 1}, "on_each_pair's_order": {"agree": 10, "disagree": 0}, "mean_difference": 0.292, "mean_absolute_difference_as_percent_of_the_mean_size": 32.1, "mean_absolute_difference_in_changes_between_members_as_percent_of_their_mean_size": 50.1}, "rev-vdW-DF2 against r²SCAN+rVV10": {"on_each_member's_sign": {"agree": 5, "disagree": 0}, "on_each_pair's_order": {"agree": 10, "disagree": 0}, "mean_difference": 0.168, "mean_absolute_difference_as_percent_of_the_mean_size": 18.5, "mean_absolute_difference_in_changes_between_members_as_percent_of_their_mean_size": 34.9}}}, {"quantity": "binding of the last atom, against a lone adatom, in eV", "methods_and_checks": ["Slab DFT in our DFT code, on the lowest flat and heaped clusters that a search with learned potentials and DFT found. Each semilocal method relaxed those, and any hybrid's or VASP's values are single points. A positive binding is a gain. One that breaks or much stretches a bond of the slab counts as reacted, and is used only where no other was found, or where most clusters react. A cluster is heaped if an atom sits on top of others, or stands over 1.2 Å above one and clearly further from the slab, so an upright one counts. Any other is called flat, and can be tilted, puckered or even three-dimensional. Either may be a saddle. This method missed our own marks against measurements. In r²SCAN+rVV10, dimers' binding on metals had a median error of 47% (0.09 eV; always guessing the measured median gives 34%), too strong in 6 of 14, with the right sign in 10 of 11 changes over 0.1 eV. Lone atoms' binding, nearly all on metals, had a median error of 26% (0.53 eV; always guessing the measured median gives 15%), too strong in 21 of 26, with the right sign in 48 of 62 changes over 0.1 eV. Whether the flat cluster of six is the lower gave the observed wetting in 50 of 59 pairs, and wrongly said 'wets' in 9 and 'does not wet' in 0, while guessing that metals alone are wetted gets 50. No nitride, silica or passivated face was among these. The search can miss a form's lowest cluster, and the slab, its mesh or a sheet's cell can be too small. A search of twice the effort from another seed, on 25 random pairs whose surface mostly stays intact, ended over 0.1 eV lower for 8 of 129 structures and as much higher for 1 (by at most 1.2 eV, or 11% of that one's binding against free atoms). It found 6 forms that the first hadn't, and missed 3. With a denser mesh (and a metal one layer thicker) or a wider sheet, the binding per atom of 12 clusters of four against free atoms moved by at most 0.09 eV (2%). Heaped less flat moved by at most 0.11 eV (10% of its mean size), but for one case whose new search missed the lowest heap, by 2.0 eV."], "members": [{"member": "2 atoms", "note": "Its own record lists doubts.", "r²SCAN+rVV10": 1.36, "PBEsol": 0.41, "rev-vdW-DF2": 0.89}, {"member": "3 atoms", "note": "Its own record lists doubts.", "r²SCAN+rVV10": 1.83, "PBEsol": 1.75, "rev-vdW-DF2": 1.79}, {"member": "4 atoms", "note": "Its own record lists doubts.", "r²SCAN+rVV10": 1.94, "PBEsol": 2.0, "rev-vdW-DF2": 1.89}, {"member": "5 atoms", "note": "Its own record lists doubts.", "r²SCAN+rVV10": 1.49, "PBEsol": 1.44, "rev-vdW-DF2": 1.45}, {"member": "6 atoms", "note": "Its own record lists doubts.", "r²SCAN+rVV10": 2.51, "PBEsol": 1.53, "rev-vdW-DF2": 1.76}], "agreement": {"margin": 0.05, "all methods": {"on_each_member's_sign": {"agree": 5, "disagree": 0}, "on_each_pair's_order": {"agree": 8, "disagree": 2}}, "PBEsol against r²SCAN+rVV10": {"on_each_member's_sign": {"agree": 5, "disagree": 0}, "on_each_pair's_order": {"agree": 8, "disagree": 2}, "mean_difference": -0.4, "mean_absolute_difference_as_percent_of_the_mean_size": 23.2, "mean_absolute_difference_in_changes_between_members_as_percent_of_their_mean_size": 108.4}, "rev-vdW-DF2 against r²SCAN+rVV10": {"on_each_member's_sign": {"agree": 5, "disagree": 0}, "on_each_pair's_order": {"agree": 8, "disagree": 1, "too_close_to_tell": 1}, "mean_difference": -0.27, "mean_absolute_difference_as_percent_of_the_mean_size": 14.8, "mean_absolute_difference_in_changes_between_members_as_percent_of_their_mean_size": 67.3}}}, {"quantity": "energy per atom over the bulk metal, in eV", "methods_and_checks": ["Slab DFT in our DFT code, on the lowest flat and heaped clusters that a search with learned potentials and DFT found. Each semilocal method relaxed those, and any hybrid's or VASP's values are single points. A positive binding is a gain. One that breaks or much stretches a bond of the slab counts as reacted, and is used only where no other was found, or where most clusters react. A cluster is heaped if an atom sits on top of others, or stands over 1.2 Å above one and clearly further from the slab, so an upright one counts. Any other is called flat, and can be tilted, puckered or even three-dimensional. Either may be a saddle. This method missed our own marks against measurements. In r²SCAN+rVV10, dimers' binding on metals had a median error of 47% (0.09 eV; always guessing the measured median gives 34%), too strong in 6 of 14, with the right sign in 10 of 11 changes over 0.1 eV. Lone atoms' binding, nearly all on metals, had a median error of 26% (0.53 eV; always guessing the measured median gives 15%), too strong in 21 of 26, with the right sign in 48 of 62 changes over 0.1 eV. Whether the flat cluster of six is the lower gave the observed wetting in 50 of 59 pairs, and wrongly said 'wets' in 9 and 'does not wet' in 0, while guessing that metals alone are wetted gets 50. No nitride, silica or passivated face was among these. The search can miss a form's lowest cluster, and the slab, its mesh or a sheet's cell can be too small. A search of twice the effort from another seed, on 25 random pairs whose surface mostly stays intact, ended over 0.1 eV lower for 8 of 129 structures and as much higher for 1 (by at most 1.2 eV, or 11% of that one's binding against free atoms). It found 6 forms that the first hadn't, and missed 3. With a denser mesh (and a metal one layer thicker) or a wider sheet, the binding per atom of 12 clusters of four against free atoms moved by at most 0.09 eV (2%). Heaped less flat moved by at most 0.11 eV (10% of its mean size), but for one case whose new search missed the lowest heap, by 2.0 eV."], "members": [{"member": "2 atoms", "note": "Its own record lists doubts.", "r²SCAN+rVV10": 2.98, "PBEsol": 3.16, "rev-vdW-DF2": 2.88}, {"member": "3 atoms", "note": "Its own record lists doubts.", "r²SCAN+rVV10": 2.6, "PBEsol": 2.64, "rev-vdW-DF2": 2.43}, {"member": "4 atoms", "note": "Its own record lists doubts.", "r²SCAN+rVV10": 2.38, "PBEsol": 2.32, "rev-vdW-DF2": 2.18}, {"member": "5 atoms", "note": "Its own record lists doubts.", "r²SCAN+rVV10": 2.34, "PBEsol": 2.24, "rev-vdW-DF2": 2.12}, {"member": "6 atoms", "note": "Its own record lists doubts.", "r²SCAN+rVV10": 2.14, "PBEsol": 2.18, "rev-vdW-DF2": 2.03}], "agreement": {"margin": 0.04, "all methods": {"on_each_member's_sign": {"agree": 5, "disagree": 0}, "on_each_pair's_order": {"agree": 9, "disagree": 0, "too_close_to_tell": 1}}, "PBEsol against r²SCAN+rVV10": {"on_each_member's_sign": {"agree": 5, "disagree": 0}, "on_each_pair's_order": {"agree": 9, "disagree": 0, "too_close_to_tell": 1}, "mean_difference": 0.02, "mean_absolute_difference_as_percent_of_the_mean_size": 3.4, "mean_absolute_difference_in_changes_between_members_as_percent_of_their_mean_size": 34.0}, "rev-vdW-DF2 against r²SCAN+rVV10": {"on_each_member's_sign": {"agree": 5, "disagree": 0}, "on_each_pair's_order": {"agree": 9, "disagree": 0, "too_close_to_tell": 1}, "mean_difference": -0.16, "mean_absolute_difference_as_percent_of_the_mean_size": 6.4, "mean_absolute_difference_in_changes_between_members_as_percent_of_their_mean_size": 17.0}}}]}